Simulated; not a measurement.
{"material": "Fd-3m LaPt₂(110) on Fm-3m Tl₂PtCl₆(110)", "family": "metals on semiconductors and insulators", "design": {"substrate": "Tl2PtCl6", "film": "LaPt2", "fit": 1}, "method": "One abrupt interface between two stoichiometric slabs in vacuum, at 0 K, with the film strained to the substrate. Indices are on the axes of each space group's standard setting. Each crystal was relaxed beforehand in r²SCAN+rVV10 in VASP. The learned potential PET-MAD ranked its faces and endings, and with D3 chose the arrangement, and but for magnetic metals and some other magnets set the film's thinning and inner displacements and each slab's far face, which DFT holds as they are. r²SCAN+rVV10 in our DFT code (PAW, 480 eV, dipole correction) relaxed up to 6 Å on each side of the interface, and the same atoms of each slab alone, for up to three pairs of endings. The values are those of the pair with the highest work of separation less the cost of its two cuts, which is the potential's less what the bare slabs gain in DFT. Band edges are those of the unstrained bulk crystals in HSE06, plus any spin–orbit shift from r²SCAN in VASP, lined up by the atoms' potentials in each slab's middle, and followed to the interface along any field there.", "check_against_measurements": {"summary": "The barriers were compared with published measurements on 249 pairs, whatever face was measured and with a pair's two barriers related by its measured gap, and were 0.45 eV off for electrons and 0.53 for holes (root mean square), with the largest misses on wide gaps. Their differences between two substrates under one metal beat predicting none, though for electrons only narrowly without the gaps of over 5 eV, but those between two metals on one substrate didn't: they were 0.44 eV off against 0.38, though 70% of those measured at 0.2 eV or more had the right sign. The works were compared with those of 62 pairs, mostly from liquid drops on ceramics or glass and then raised by 28% (the median by which the solid metals' calculated surface energies exceed their liquids' measured surface tensions), and were 0.76 J/m² too high on average, most of all on nitrides, SiC and diamond, and their differences were worse than predicting none (1.04 against 0.54 J/m²). The dipole is unchecked. Where two metals' barriers were calculated to differ by 0.65 eV or more, the measured difference was typically a third of that, so a ranking of metals is the calculation's, and may not hold in real contacts. The 25 electron barriers that were calculated at 0.6 eV or less, with 1.5 eV or more for holes, were 0.5 eV too low on average. About a fifth of the library was added after this comparison: most of its magnets, ordered alloys and semimetals, every crystal of over 24 atoms, and those with Pr, Nd or a noble gas. Eleven electron barriers with those metals, seven of them Cr's, were then 0.77 eV off, or 0.43 without Cr on BN, which was 2.2 eV too low. Three more were stopped unfinished.", "properties": {"electron barrier": {"bar": "missed, with an error in a change of substrate of 0.63 eV, against a bar of 0.40 and 1.31 for predicting no change", "least_change_taken_as_resolved": "0.65 eV"}, "hole barrier": {"bar": "missed, with an error in a change of substrate of 0.80 eV, against a bar of 0.40 and 1.71 for predicting no change", "least_change_taken_as_resolved": "0.8 eV"}}, "failed": {"a barrier's change between two metals on one substrate": "an error of 0.44 eV, against a bar of 0.40 and 0.38 for predicting no change", "work of separation": "an error in a change of 1.04 J/m², against a bar of 0.45 and 0.54 for predicting no change"}}, "known_limit": "Against measurements of liquid metals on crystals with a gap, this method's works of separation did worse than predicting no change. They are those of ideal, clean faces, and can be many times the measured ones, above all on diamond, SiC and nitrides. Our DFT code often warns that a k-mesh, which is shifted off Γ, lacks the crystal's symmetry. For 107 bulk crystals with that warning, the HSE06 gaps were within 0.1 eV of VASP's. Its effect on the slabs is untested.", "warnings": ["Nothing tests how far the two crystals would react in time, or whether this interface could be grown. Other faces, endings or oxygen contents can give very different values."], "caution": "Some of these results are doubtful; see the notes after them.", "substrate": {"formula": "Tl2PtCl6", "space_group": "Fm-3m", "lattice_lengths_A": [9.698, 9.698, 9.698], "face": "(110)", "cells_in_the_ending": 1, "outer_planes_before_relaxing": "Cl₂, Tl₂PtCl₂ at 1.6 Å (the cut goes through a plane of Cl₄, and leaves it partly filled, with Cl₂)", "on_the_relaxed_bare_face": "each element's outermost atom lies at a depth of 0.0 Å for Cl, 1.6 Å for Pt and 1.7 Å for Tl", "hse06_gap_eV": 2.56, "r2scan_rvv10_gap_without_spin_orbit_coupling_eV": 1.67, "spin_orbit_coupling_included": true, "bare_ionisation_energy_eV": 7.73, "bare_electron_affinity_eV": 5.16}, "film": {"formula": "LaPt2", "space_group": "Fd-3m", "lattice_lengths_A": [7.801, 7.801, 7.801], "face": "(110)", "cells_in_the_ending": 1, "outer_planes_before_relaxing": "La₂Pt₂, Pt₂ at 1.4 Å, La₂Pt₂ at 2.8 Å", "on_the_relaxed_bare_face": "each element's outermost atom lies at a depth of 0.0 Å for La and 1.0 Å for Pt", "note": "The lattice lengths are the unstrained crystal's, and the bare levels the strained film's.", "bare_work_function_eV": 2.55}, "fit": "3 cells of LaPt₂(110) on 2 of Tl₂PtCl₆(110), with [1-1-2] along [001], in 133.0 Å² and 198 atoms; the film is strained by +1.5% and +1.5% in the plane and −1.2% along its normal", "values": {"electron_barrier_eV": 0.32, "hole_barrier_eV": 2.24, "work_of_separation_J_per_m2": 2.43, "shortest_distance_across_A": 2.71, "interface_dipole_eV": -2.93}, "standard_errors": {}, "definitions": {"electron_barrier_eV": "The substrate's conduction edge less the Fermi level.", "hole_barrier_eV": "The Fermi level less the substrate's valence edge.", "work_of_separation_J_per_m2": "The energy to part the interface into two relaxed slabs, with the film still strained.", "shortest_distance_across_A": "The shortest distance between an atom of the substrate and one of the film.", "interface_dipole_eV": "How far joining raises the film's levels against the substrate's, from where a common vacuum level puts them."}, "search": ["the learned potential PET-MAD, with D3's dispersion, relaxed 30 placings of 3 pairs of endings, and has a work of separation of 2.12 J/m² for this one", "Tl₂PtCl₆ ends, before relaxing and in one cell of its face, in Cl₂, Tl₂PtCl₂ at 1.6 Å (the cut goes through a plane of Cl₄, and leaves it partly filled, with Cl₂)", "LaPt₂ ends, before relaxing and in one cell of its face, in La₂Pt₂, Pt₂ at 1.4 Å, La₂Pt₂ at 2.8 Å"], "other_endings": ["in the same DFT with LaPt₂ ending in Pt₂, La₂Pt₂ at 1.4 Å, Pt₂ at 2.8 Å, which ranks 0.94 J/m² behind: electron barrier 0.25 eV, hole barrier 2.31 eV, dipole −1.99 eV and work of separation 1.48 J/m², with a bare work function of 3.43 eV for LaPt₂ and Pt–Cl nearest across (its joined cell's furthest atom, of Cl, moved 2.78 Å; less sure, for charge in r²SCAN's own bands, a rearranged joined cell, a rearranged bare slab and the start of a reaction or of mixing)"], "bonding": "shortest distance across 2.71 Å (La–Cl, the film's atom first); contacts within 1.17 times their covalent radii and 0.7 Å of both atoms' shortest: La–Cl 15.8 per nm² at 2.71–3.40 Å", "structure": {"cell_A": [[0.0, 9.698, 0.0], [-13.714, 0.0, 0.0], [0.0, 0.0, 50.4]], "symbols": "Cl Cl Tl Tl Pt Cl Cl Cl Cl Cl Cl Tl Tl Pt Cl Cl Cl Cl Cl Cl Tl Tl Pt Cl Cl Cl Cl Cl Cl Tl Tl Pt Cl Cl Cl Cl Cl Cl Tl Tl Pt Cl Cl Cl Cl Cl Cl Tl Tl Pt Cl Cl Cl Cl Cl Cl Tl Tl Pt Cl Cl Cl Cl Cl Cl Tl Tl Pt Cl Cl Cl Cl Cl Cl Tl Tl Pt Cl Cl Cl Cl Cl Cl Tl Tl Pt Cl Cl Cl Cl Cl Cl Tl Tl Pt Cl Cl Cl Cl Cl Cl Tl Tl Pt Cl Cl Cl Cl Pt Pt La La Pt Pt Pt Pt La La Pt Pt Pt Pt La La Pt Pt Pt Pt La La Pt Pt Pt Pt La La Pt Pt Pt Pt La La Pt Pt Pt Pt La La Pt Pt Pt Pt La La Pt Pt Pt Pt La La Pt Pt Pt Pt La La Pt Pt Pt Pt La La Pt Pt Pt Pt La La Pt Pt Pt Pt La La Pt Pt Pt Pt La La Pt Pt Pt Pt La La Pt Pt", "substrate_atoms": 108, "positions_from_the_learned_potential_A": [[-5.09, 4.83, 7.68], [-1.78, 4.84, 7.67], [-6.86, 7.18, 9.36], [-6.85, 2.53, 9.38], [-3.43, 4.85, 9.3], [-3.43, 2.51, 9.33], [-3.44, 7.18, 9.31], [-1.79, 4.85, 10.97], [-5.07, 4.85, 10.97], [-1.66, 9.7, 11.15], [-5.2, 0.0, 11.15], [-3.43, 2.43, 12.79], [-3.42, 7.27, 12.78], [-6.86, 9.7, 12.8], [-6.86, 7.37, 12.8], [-6.86, 2.33, 12.8], [-5.21, 0.0, 14.45], [-1.65, 0.0, 14.45], [-5.07, 4.85, 14.59], [-1.78, 4.85, 14.59], [-6.86, 7.27, 16.23], [-6.86, 2.42, 16.23], [-3.43, 4.85, 16.23], [-3.43, 2.52, 16.23], [-3.43, 7.18, 16.23], [-1.78, 4.85, 17.88], [-5.07, 4.85, 17.88], [-1.65, 0.0, 18.02], [-5.21, 0.0, 18.02], [-3.43, 2.42, 19.66], [-3.43, 7.27, 19.66], [-6.86, 0.0, 19.66], [-6.86, 7.37, 19.66], [-6.86, 2.33, 19.66], [-5.21, 0.0, 21.31], [-1.65, 0.0, 21.31], [-5.07, 4.85, 21.44], [-1.78, 4.85, 21.44], [-6.81, 7.28, 22.85], [-6.86, 2.42, 22.73], [-3.41, 4.78, 23.1], [-3.43, 2.45, 22.88], [-3.38, 7.11, 23.27], [-1.67, 4.63, 24.69], [-5.05, 4.76, 24.87], [-1.62, 9.49, 25.11], [-5.11, 8.91, 25.72], [-3.86, 1.88, 25.69], [-2.9, 6.82, 26.43], [-6.8, 9.64, 27.09], [-10.77, 4.42, 28.25], [-7.56, 3.83, 28.45], [-5.28, 1.07, 28.75], [-1.64, 9.34, 28.48], [-11.95, 4.83, 7.68], [-8.63, 4.84, 7.67], [-13.71, 7.18, 9.36], [-13.71, 2.53, 9.38], [-10.29, 4.85, 9.3], [-10.28, 2.51, 9.33], [-10.29, 7.18, 9.31], [-8.64, 4.85, 10.97], [-11.93, 4.85, 10.97], [-8.51, 9.7, 11.15], [-12.06, 0.0, 11.15], [-10.29, 2.43, 12.79], [-10.28, 7.27, 12.78], [-0.0, 9.7, 12.8], [-13.71, 7.37, 12.8], [-0.0, 2.33, 12.8], [-12.07, 0.0, 14.45], [-8.5, 0.0, 14.45], [-11.93, 4.85, 14.59], [-8.64, 4.85, 14.59], [-13.71, 7.27, 16.23], [-13.71, 2.42, 16.23], [-10.29, 4.85, 16.23], [-10.29, 2.52, 16.23], [-10.29, 7.18, 16.23], [-8.64, 4.85, 17.88], [-11.93, 4.85, 17.88], [-8.5, 0.0, 18.02], [-12.07, 0.0, 18.02], [-10.29, 2.42, 19.66], [-10.29, 7.27, 19.66], [-13.71, 0.0, 19.66], [-13.71, 7.37, 19.66], [-13.71, 2.33, 19.66], [-12.07, 0.0, 21.31], [-8.5, 0.0, 21.31], [-11.93, 4.85, 21.44], [-8.64, 4.85, 21.44], [-0.01, 7.28, 22.78], [-13.68, 2.38, 22.79], [-10.29, 4.84, 23.11], [-10.22, 2.5, 23.04], [-10.36, 7.19, 23.16], [-8.6, 4.95, 24.77], [-11.96, 4.72, 24.8], [-8.24, 8.96, 25.44], [-12.17, 0.42, 25.15], [-9.55, 2.2, 26.04], [-10.78, 7.28, 26.2], [-0.05, 0.13, 26.75], [-13.58, 6.18, 28.34], [-2.32, 3.42, 27.91], [-12.14, 0.47, 28.39], [-8.67, 0.29, 28.45], [-1.36, 6.28, 42.72], [-10.79, 7.51, 42.73], [-13.38, 8.69, 42.17], [-12.49, 5.1, 42.17], [-1.5, 3.65, 41.42], [-3.77, 5.27, 41.42], [-10.64, 7.66, 40.16], [-1.47, 6.1, 40.15], [-13.45, 3.7, 38.89], [-3.25, 3.59, 38.9], [-1.48, 8.5, 38.84], [-12.91, 6.88, 38.84], [-1.48, 6.08, 37.5], [-10.63, 7.69, 37.5], [-13.49, 8.48, 36.14], [-12.34, 5.28, 36.14], [-1.49, 3.65, 36.14], [-3.77, 5.26, 36.14], [-10.63, 7.68, 34.8], [-1.48, 6.08, 34.78], [-13.28, 4.12, 32.93], [-3.36, 3.34, 33.05], [-1.51, 8.54, 33.42], [-12.94, 7.02, 33.5], [-1.44, 6.33, 31.93], [-10.8, 7.54, 31.96], [-13.3, 8.14, 30.45], [-13.32, 3.25, 28.64], [-1.54, 3.72, 30.91], [-3.71, 5.57, 30.97], [-5.93, 9.51, 42.72], [-1.64, 1.04, 42.73], [-4.24, 2.22, 42.17], [-3.34, 8.33, 42.17], [-6.07, 6.88, 41.42], [-8.35, 8.51, 41.42], [-1.5, 1.19, 40.16], [-6.04, 9.33, 40.15], [-4.31, 6.94, 38.89], [-7.82, 6.83, 38.9], [-6.05, 2.03, 38.84], [-3.77, 0.42, 38.84], [-6.06, 9.31, 37.5], [-1.48, 1.22, 37.5], [-4.35, 2.02, 36.14], [-3.19, 8.51, 36.14], [-6.06, 6.88, 36.14], [-8.34, 8.49, 36.14], [-1.54, 1.25, 34.8], [-6.04, 9.31, 34.84], [-4.28, 6.84, 33.49], [-7.79, 6.75, 33.44], [-6.11, 1.98, 33.45], [-3.8, 0.36, 33.46], [-6.09, 9.29, 32.11], [-1.52, 1.13, 31.95], [-4.84, 4.13, 29.03], [-3.58, 9.11, 30.65], [-6.1, 6.84, 31.04], [-8.4, 8.33, 31.13], [-10.51, 3.05, 42.72], [-6.22, 4.27, 42.73], [-8.81, 5.45, 42.17], [-7.91, 1.87, 42.17], [-10.64, 0.42, 41.42], [-12.92, 2.04, 41.42], [-6.07, 4.43, 40.16], [-10.61, 2.86, 40.15], [-8.88, 0.47, 38.89], [-12.39, 0.36, 38.9], [-10.63, 5.26, 38.84], [-8.34, 3.65, 38.84], [-10.63, 2.84, 37.5], [-6.05, 4.46, 37.5], [-8.92, 5.25, 36.14], [-7.77, 2.04, 36.14], [-10.63, 0.42, 36.14], [-12.91, 2.03, 36.14], [-6.03, 4.42, 34.77], [-10.59, 2.87, 34.78], [-8.97, 0.39, 33.54], [-12.48, 0.5, 33.49], [-10.55, 5.28, 33.47], [-8.28, 3.65, 33.34], [-10.45, 2.92, 31.94], [-6.06, 4.24, 31.81], [-9.31, 5.27, 30.55], [-7.57, 1.75, 30.63], [-10.6, 0.38, 31.18], [-12.86, 1.99, 31.04]], "relaxed_positions_A": [[-5.09, 4.83, 7.68], [-1.78, 4.84, 7.67], [-6.86, 7.18, 9.36], [-6.85, 2.53, 9.38], [-3.43, 4.85, 9.3], [-3.43, 2.51, 9.33], [-3.44, 7.18, 9.31], [-1.79, 4.85, 10.97], [-5.07, 4.85, 10.97], [-1.66, 9.7, 11.15], [-5.2, 0.0, 11.15], [-3.43, 2.43, 12.79], [-3.42, 7.27, 12.78], [-6.86, 9.7, 12.8], [-6.86, 7.37, 12.8], [-6.86, 2.33, 12.8], [-5.21, 0.0, 14.45], [-1.65, 0.0, 14.45], [-5.07, 4.85, 14.59], [-1.78, 4.85, 14.59], [-6.86, 7.27, 16.23], [-6.86, 2.42, 16.23], [-3.43, 4.85, 16.23], [-3.43, 2.52, 16.23], [-3.43, 7.18, 16.23], [-1.78, 4.85, 17.88], [-5.07, 4.85, 17.88], [-1.65, 0.0, 18.02], [-5.21, 0.0, 18.02], [-3.43, 2.42, 19.66], [-3.43, 7.27, 19.66], [-6.86, 0.0, 19.66], [-6.86, 7.37, 19.66], [-6.86, 2.33, 19.66], [-5.21, 0.0, 21.31], [-1.65, 0.0, 21.31], [-5.07, 4.85, 21.44], [-1.78, 4.85, 21.44], [-7.26, 7.04, 22.79], [-7.19, 2.57, 22.71], [-3.71, 4.85, 23.3], [-3.58, 2.54, 23.23], [-3.86, 7.18, 23.25], [-2.11, 4.97, 25.0], [-5.24, 7.36, 28.05], [-2.02, 11.06, 26.36], [-5.4, 11.1, 25.63], [-5.61, 4.44, 25.29], [-2.88, 7.96, 25.91], [-7.03, 10.32, 27.01], [-12.43, 4.91, 29.38], [-8.8, 3.69, 28.53], [-5.81, 1.39, 28.92], [-1.76, 9.48, 29.23], [-11.95, 4.83, 7.68], [-8.63, 4.84, 7.67], [-13.71, 7.18, 9.36], [-13.71, 2.53, 9.38], [-10.29, 4.85, 9.3], [-10.28, 2.51, 9.33], [-10.29, 7.18, 9.31], [-8.64, 4.85, 10.97], [-11.93, 4.85, 10.97], [-8.51, 9.7, 11.15], [-12.06, 0.0, 11.15], [-10.29, 2.43, 12.79], [-10.28, 7.27, 12.78], [-0.0, 9.7, 12.8], [-13.71, 7.37, 12.8], [-0.0, 2.33, 12.8], [-12.07, 0.0, 14.45], [-8.5, 0.0, 14.45], [-11.93, 4.85, 14.59], [-8.64, 4.85, 14.59], [-13.71, 7.27, 16.23], [-13.71, 2.42, 16.23], [-10.29, 4.85, 16.23], [-10.29, 2.52, 16.23], [-10.29, 7.18, 16.23], [-8.64, 4.85, 17.88], [-11.93, 4.85, 17.88], [-8.5, 0.0, 18.02], [-12.07, 0.0, 18.02], [-10.29, 2.42, 19.66], [-10.29, 7.27, 19.66], [-13.71, 0.0, 19.66], [-13.71, 7.37, 19.66], [-13.71, 2.33, 19.66], [-12.07, 0.0, 21.31], [-8.5, 0.0, 21.31], [-11.93, 4.85, 21.44], [-8.64, 4.85, 21.44], [-0.18, 6.95, 22.66], [-13.98, 2.66, 22.94], [-10.66, 4.89, 23.38], [-10.66, 2.57, 23.35], [-10.55, 7.22, 23.28], [-9.3, 4.87, 25.28], [-12.93, 3.51, 26.28], [-8.15, 9.56, 25.18], [-12.92, 0.01, 25.35], [-10.4, 1.76, 26.2], [-11.98, 6.36, 25.81], [-0.37, 0.05, 27.31], [-15.08, 6.2, 28.04], [-3.82, 3.83, 27.78], [-12.31, -0.99, 28.39], [-8.73, -0.23, 28.37], [-2.08, 6.08, 42.74], [-11.51, 7.31, 42.74], [-14.1, 8.49, 42.18], [-13.21, 4.9, 42.18], [-2.22, 3.45, 41.43], [-4.49, 5.08, 41.43], [-11.36, 7.46, 40.17], [-2.18, 5.9, 40.16], [-14.17, 3.51, 38.91], [-3.96, 3.4, 38.91], [-2.2, 8.3, 38.85], [-13.63, 6.68, 38.86], [-2.2, 5.88, 37.51], [-11.34, 7.49, 37.51], [-14.21, 8.29, 36.15], [-13.06, 5.08, 36.15], [-2.21, 3.45, 36.15], [-4.49, 5.07, 36.15], [-11.36, 7.49, 34.84], [-2.2, 5.88, 34.81], [-14.08, 3.7, 33.18], [-4.14, 3.12, 33.08], [-2.22, 8.33, 33.44], [-13.63, 6.75, 33.53], [-2.15, 6.03, 32.05], [-11.43, 7.44, 32.12], [-13.83, 7.22, 30.39], [-14.8, 3.36, 28.23], [-2.18, 3.55, 30.98], [-4.44, 5.24, 31.08], [-6.65, 9.32, 42.74], [-2.36, 0.85, 42.74], [-4.95, 2.03, 42.18], [-4.06, 8.14, 42.18], [-6.79, 6.69, 41.43], [-9.06, 8.31, 41.43], [-2.22, 1.0, 40.17], [-6.76, 9.13, 40.16], [-5.03, 6.74, 38.91], [-8.54, 6.63, 38.91], [-6.77, 1.84, 38.85], [-4.49, 0.22, 38.86], [-6.78, 9.11, 37.51], [-2.2, 1.03, 37.51], [-5.07, 1.82, 36.15], [-3.91, 8.31, 36.15], [-6.78, 6.69, 36.15], [-9.06, 8.3, 36.15], [-2.26, 1.03, 34.82], [-6.75, 9.13, 34.84], [-4.95, 6.65, 33.5], [-8.46, 6.61, 33.53], [-6.86, 1.8, 33.46], [-4.51, 0.14, 33.42], [-6.76, 9.14, 32.11], [-2.23, 1.06, 32.08], [-6.15, 4.77, 28.87], [-4.43, 8.75, 30.47], [-6.86, 6.68, 31.09], [-9.1, 8.2, 31.15], [-11.23, 2.85, 42.74], [-6.93, 4.08, 42.74], [-9.53, 5.26, 42.18], [-8.63, 1.67, 42.18], [-11.36, 0.22, 41.43], [-13.64, 1.84, 41.43], [-6.79, 4.23, 40.17], [-11.33, 2.67, 40.16], [-9.6, 0.28, 38.91], [-13.11, 0.17, 38.91], [-11.34, 5.07, 38.85], [-9.06, 3.45, 38.86], [-11.35, 2.65, 37.51], [-6.77, 4.26, 37.51], [-9.64, 5.06, 36.15], [-8.48, 1.85, 36.15], [-11.35, 0.22, 36.15], [-13.63, 1.83, 36.15], [-6.75, 4.22, 34.79], [-11.35, 2.67, 34.82], [-9.71, 0.28, 33.5], [-13.24, 0.18, 33.33], [-11.32, 5.09, 33.51], [-9.05, 3.48, 33.45], [-11.2, 2.67, 32.06], [-6.89, 4.13, 31.93], [-10.02, 5.08, 30.78], [-8.23, 1.55, 30.57], [-11.31, 0.22, 31.1], [-13.56, 1.88, 31.03]], "largest_force_eV_per_A": 0.016}, "notes_on_the_results": {"warnings": ["Tl₂PtCl₆'s bare levels, and so the dipole, are those of its partly filled plane, and may be far from a real surface's. So may the line-up, where the crystals hardly bond.", "The joined cell has rearranged, moving an atom of Cl in Tl₂PtCl₆ by 6.7 Å and an atom of La in LaPt₂ by 3.6 Å, and another search could end elsewhere.", "The crystals have begun to react or mix, and the values include that. These atoms have lost at least half of their shortest bonds to their own crystal, and are bonded to the other: 6 Cl of Tl₂PtCl₆ (from Pt to La) and 2 La of LaPt₂ (from Pt to Cl).", "Alone, the slab of LaPt₂ has rearranged, moving an atom of La by 3.3 Å. Its bare levels are that slab's, and the work is measured against it."]}, "run_times": ["structure search with the learned potential PET-MAD and D3 (198 atoms): 787 s on 16 vCPUs (Intel Xeon).", "r²SCAN+rVV10 potentials and edges of a bulk crystal in our DFT code (9 atoms): 7 s on 16 vCPUs (AMD EPYC).", "HSE06 band edges of a bulk crystal in our DFT code (9 atoms): 12 s on 16 vCPUs (AMD EPYC).", "r²SCAN+rVV10 relaxation of a slab in our DFT code, 7 runs (90 to 198 atoms): 227 to 3,884 s each on 16 vCPUs (Intel Xeon).", "r²SCAN+rVV10 single point of a slab in our DFT code, 2 runs (198 atoms): 333 to 631 s each on 60 vCPUs (Intel Xeon).", "r²SCAN+rVV10 single point of a slab in our DFT code, 3 runs (90 to 108 atoms): 93 to 171 s each on 16 vCPUs (Intel Xeon)."]}